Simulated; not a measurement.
{"formula": "Fr2AuI5", "space_group": "I4mm", "property": "Bader charges", "method": {"name": "r²SCAN+rVV10, with Bader's analysis of the density", "program": "our DFT code", "known_error": "In our tests on over 100 crystals, our DFT code's and VASP's mean charges of an element differed by 0.01 e in the median, and by about 0.3 e at most, in perchlorates, where our DFT code's match a calculation with all the electrons."}, "notes": ["Sites are numbered by element in the order of the structure's list, and are given only where an element's atoms differ by 0.05 e or more.", "A Bader charge is not an oxidation state: in a salt it's usually smaller, and in an alloy it also counts how the atoms share the space.", "Our own script averages the atoms' charges, and gives any maximum of the density on a bond between two like atoms of a non-metal or metalloid to those atoms.", "The values leave out spin–orbit coupling.", "The remaining notes are on the crystal's structure and ground state.", "Nearly all the compounds of Fr from which the hull is built are copies of like elements' compounds, so a missing competing phase is likelier than usual.", "With spin–orbit coupling a gap in r²SCAN+rVV10 is usually too narrow, so it needn't be nearer the real one than the gap without."], "caution": "The crystal's structure or ground state is in some doubt; see the notes after the results.", "values": {"mean_charges_e": {"Fr": 0.83, "Au": 0.11, "I": -0.35}, "charges_of_unlike_sites_e": {"I1": -0.52, "I2": -0.31}, "mean_basin_volumes_Å3": {"Fr": 44.3, "Au": 24.9, "I": 47.7}}, "structure": {"cell": {"a": 8.414, "c": 10.589}, "sites": [["Fr", "4b", 0, 0.5, 0], ["Au", "2a", 0, 0, 0.23], ["I", "2a", 0, 0, 0.9109], ["I", "8c", 0.225, 0.225, 0.2527]], "relaxed_in": "r²SCAN+rVV10", "starting_structure": "a guess, made by putting other elements into another crystal's structure, with its cell estimated from like compounds, by learned potentials and a fit to DFT's volumes"}, "ground_state": {"method": "r²SCAN+rVV10", "program": "our DFT code", "energy_above_hull_meV_per_atom": 37, "magnetic_order": "none"}, "notes_on_the_results": {"notes": ["The basins leave out 6% of the cell, where the density is under 0.001 electrons per bohr³.", "The remaining notes are on the crystal's structure and ground state.", "The crystal's relaxation moved far from the starting structure.", "In our tests on compounds of Rh, Ir, Pd, Pt or Au with oxygen or a halogen, so narrow a gap in r²SCAN+rVV10 was typically 45 to 65% narrower than HSE06's, which may itself be too wide."]}, "run_times": {"this_property": ["Our DFT code, r²SCAN+rVV10 single point with Bader charges (8 atoms, 5×5×5 k-mesh): 86 s on 4 vCPUs (Intel Xeon)."]}}